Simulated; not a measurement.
{"formula": "MgHg(SO4)2", "space_group": "C2/m", "property": "band gap", "method": {"name": "HSE06, without phonons or spin–orbit coupling, but for the values that name the coupling", "program": "our DFT code", "known_error": "In our tests on crystals other than halides to which it gave 4 to 6 eV, HSE06 missed 14 measured band gaps by 0.4 eV on average, nearly always too narrow, and 28 edges of absorption by as much, either way."}, "notes": ["The change that spin–orbit coupling makes to the gap is from HSE06 made self-consistent with it.", "Coordinates of k are in the reciprocal axes of the conventional cell."], "structure": {"cell": {"a": 8.257, "b": 5.309, "c": 7.177, "beta": 96.14}, "sites": [["Mg", "2a", 0, 0, 0], ["Hg", "2c", 0, 0, 0.5], ["S", "4i", 0.3379, 0, 0.7768], ["O", "4i", 0.2247, 0, 0.918], ["O", "4i", 0.252, 0, 0.5808], ["O", "8j", 0.0583, 0.2723, 0.2071]], "relaxed_in": "r²SCAN", "starting_structure": "a guess, made by putting other elements into another crystal's structure, and relaxing or resizing it with learned potentials"}, "values": {"band_gap_eV": 4.6, "gap_type": "indirect", "valence_top_at": "zone-boundary point k = (1, 0, 0)", "conduction_bottom_at": "Γ", "least_direct_gap_eV": 4.8, "least_direct_gap_at": "Γ", "band_gap_with_spin_orbit_eV": 4.59, "least_direct_gap_with_spin_orbit_eV": 4.81}, "ground_state": {"method": "r²SCAN", "program": "our DFT code", "energy_above_hull_meV_per_atom": 0, "band_gap_eV": 3.29, "band_gap_with_spin_orbit_eV": 3.29, "magnetic_order": "none"}, "repeats": [{"of": "relaxation and ground state", "report": ["VASP relaxed MgHg(SO₄)₂ again in r²SCAN, from our DFT code's structure but with its own starting spins, with VASP's own PAW files and energies of the elements. Our DFT code's values are in brackets.", "It has space group C2/m, with a = 8.252 Å (8.257 Å), b = 5.300 Å (5.309 Å), c = 7.178 Å (7.177 Å), β = 96.21° (96.14°), and no atom shifted by more than 0.008 Å within the cell.", "Formation energy: −1.636 eV per atom (−1.636).", "Volume: 13.00 Å³ per atom (13.03).", "Gap in HSE06: 4.59 eV (4.60).", "Gap in r²SCAN: 3.28 eV (3.29).", "For the gap, VASP ran HSE06 on a coarse k-mesh. Its gap is corrected by the change in our DFT code's from that mesh to the ground state's, which is under 0.01 eV."], "run_times": {"this_calculation": ["The learned potential PET-OMat, finite-difference Hessian to precondition DFT's relaxation (12 atoms): 11 s on 4 vCPUs (AMD EPYC).", "Our DFT code, HSE06 single point with band energies (12 atoms, 18 k-points, bands at 2 k-points): 6 s on 16 vCPUs (AMD EPYC)."]}}], "run_times": {"this_property": ["Our DFT code, HSE06 single point with band energies, 2 runs (12 atoms): 9 s (30 k-points, bands at 1 k-point) and 14 s (36 k-points, bands at 4 k-points) on 16 vCPUs (AMD EPYC).", "Our DFT code, HSE06+SOC single point with band energies (12 atoms, 30 k-points, bands at 1 k-point): 36 s on 16 vCPUs (AMD EPYC).", "Together these used 16 vCPU-minutes."]}}